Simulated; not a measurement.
{"film": "amorphous In–Ga–Zn oxide (In:Ga:Zn = 1:2:1)", "defect": "one H in an oxygen vacancy", "series": "Single H atoms in oxygen vacancies in amorphous In–Ga–Zn oxide (In:Ga:Zn = 1:2:1), from site to site", "method": "Plane-wave PAW DFT in our DFT code, at the one k-point (¼, ¼, ¼) and at the film's own fixed lattice. r²SCAN found the structures, with the middle of a smooth cutoff at 330 eV in the searches and then at 540 eV. HSE06, DD-PBE0 and HISS are single points at those structures, at 510 eV. DD-PBE0 has 1/ε∞ = 0.287 of exact exchange, by the film's calculated ε∞, and HISS is a double range-separated hybrid. An even number of electrons was relaxed without spin, and then tested for a lower magnetic state in r²SCAN, but in the hybrids only at saddles with a narrow gap. \"HSE06, relaxed\" is no single point, but has each structure converged again in HSE06. At each charge DFT relaxed starting structures about the site, and for a full shell that stayed there a learned potential proposed more. The lowest form at the site was taken, which needn't be the lowest in the cell. Where hops were searched, it then settled, step by step, into any lower minimum that it reaches with its electrons kept, either over less than 0.2 eV or, if that minimum is no hop away, by a way no higher than its lowest hop. Values are for the settled form unless they say otherwise. Only forms with the H on metal were searched, and a hydroxyl beside trapped electrons may lie lower. Further electrons count as the defect's if a metal within 4.2 Å of the H has a good share of them, so their trap may be a new bond beside it. Some starts at −1 moved metals or an O by 1 to 3 Å to make room for one, and how fast such a form arises is unknown. The learned potential followed up only the first round of those starts, and only where that gave a new or lower form. A hop moves an O or H by over 1.5 Å to another site, or changes what an H is bonded to. It keeps any trapped electrons at every minimum and saddle on its way, and in r²SCAN has a barrier back of at least 0.15 eV. Its barrier is r²SCAN's highest saddle over the start, with no zero-point energy or correction for images. Where it has several, those within 0.1 eV of that one were tested too, and some lower ones, as where its prefactor is large. Its rate adds the waiting time over any of them that lengthens the wait by a quarter or more in some method. An untested one may still be the slowest. A rate is along that one way, and counts no time in any minimum but the start. A hop's end may fall further. A single hop may be undone, so these aren't the activation energies of diffusion. Climbing-image nudged elastic bands (NEBs) ran towards the likeliest neighbouring minima. A saddle was sought at each hump, and any that converged was relaxed down both sides, until saddles, or NEBs with no hump, joined the two ends, or a few rounds had run. The lowest hops found are given, with each sort of end in turn. Rates are from harmonic transition-state theory with quantum modes and no thermal expansion, times Skodje and Truhlar's tunnelling factor for a parabolic barrier. A prefactor is one saddle's rate divided by exp(−barrier/kT), so it includes the zero-point energy, which the barrier leaves out. Every method's rate has r²SCAN's prefactor, in which any other mode within 15 cm⁻¹ of zero counts as 15. The modes are the whole cell's, at the lower cutoff. Structures and charges are r²SCAN's. In, Ga and Zn count as bonded to O within 2.65, 2.35 and 2.5 Å, and to H within 2.45, 2.2 and 2.25. A bond to O is broken or made if it passes that by 0.15 Å on both sides. Coordinates are in Å from the O, the vacant site, the H or the middle of two H.", "film's_making": "The film is modelled by 8 cubic, periodic and stoichiometric cells of 171 atoms, with no surface and no hydrogen of their own. A learned potential cooled each from a melt, at 10 K/ps from 1,900 to 700 K, at no pressure. r²SCAN relaxed the cells to zero pressure, though a cube keeps a shear stress of about 1 GPa, and aged them: it put a vacancy (neutral, and +2) or a proton at each O, or a hydride beside each metal atom, relaxed, undid that and relaxed again, and kept any form that was over 0.04 eV lower with no O–O or metal–metal bond. A wider search can still find lower ones. A sputtered or ALD film isn't made so, and its structure may differ.", "known_errors": "At 34 sites r²SCAN's search was repeated with twice the effort and another seed. Of their 50 lowest barriers, 37 stayed within 0.05 eV. The rest moved by a median of 24%, and three several-fold, mostly as the defect began in another form. At the full cutoff and with opposite finite differences, 12 hops' r²SCAN prefactors moved by 0.08 of a decade (root mean square; 20%), but the harmonic approximation itself wasn't tested. Converged again in cells eight times as large, in r²SCAN at the lower cutoff, 61 barriers moved by 0.10 eV (root mean square; 12% of their mean), and most where the defect rearranges the film widely. Nine more had saddles whose filled level lay over r²SCAN's conduction edge or within 0.3 eV of it, and at least four of those ionised. Even with their electrons kept at the defect, the nine fell by 25% on average (17% in HSE06 at those structures), and two by over 75%. At the same structures, 31 r²SCAN barriers differed in VASP by 0.05 eV (root mean square; 6%). Against the RPA at the same structures, 36 barriers of defects with H were on average 12% lower in r²SCAN, and 7 to 8% in HSE06 and DD-PBE0, while HISS's scattered by 12%. For 24 of bare vacancies, the root mean square difference was 5% in HSE06 and DD-PBE0, 10% in r²SCAN and 14% in HISS.", "lab_check": "We found no measured barrier or rate that is known to be this defect's, so these values are unchecked. Models of films' anneals and transistors' drift that were built on like calculations have missed their tests against measurements.", "cell": {"atoms": "In18 Ga36 Zn18 O99", "side_Å": 12.86, "film's_density_g/cm³": 5.66}, "site": "cell 1, site 136 (Ga3), an O that was chosen at random, apart from its cell's others", "charges": [{"charge": "+1", "start": {"vacant_O_site_in_the_perfect_film": {"its_metals_(and_how_many_O_each_has)": "Ga at 1.88 Å (5 O), Ga at 1.93 Å (5 O), Ga at 1.98 Å (5 O)", "Bader_charge_e": -1.35, "electron's_potential_energy_over_the_mean_at_O_eV": 0.25}, "hydrogen_is": "H on metal", "hydrogen": [{"nearest_O_Å": 2.644, "its_metals": "Ga at 1.61 Å (4 O)", "Bader_charge_e": -0.47}]}, "search": "36 relaxations at neighbouring places, 19 NEBs and 26 saddles", "ionising": "It can give electrons to the conduction band, as it becomes a hydroxyl. In r²SCAN the lowest such way found has its top 1.50 eV over the start. That is only an upper bound, and has no rate, since the band lies well over its true edge at this k-point. That way is lower than any hop that was found at this charge, so in r²SCAN it would probably ionise first.", "hops": [{"hop": "H moves among the metals", "saddles_on_the_way": 1, "H_moves_Å": [3.74], "film's_change": {"furthest_move": "O by 0.64 Å", "move_over_0.5_Å": "1 O and 1 Ga", "bonds_made": "1 Ga–O"}, "saddle": {"its_unstable_mode_moves_most": "H", "hydrogen": [{"nearest_O_Å": 2.273, "its_metals": "Zn at 1.55 Å (4 O)", "Bader_charge_e": -0.4}], "atoms_within_3.5_Å_of_the_moving_H_xyz": "H 0.00 0.00 0.00; Zn -0.06 1.36 -0.74; O -1.14 -1.97 0.03; Zn 0.42 -1.94 1.23; Ga -2.45 -0.40 -0.04; O -1.73 -0.15 -1.81; O 1.35 2.07 0.53; O -0.26 -0.57 2.46; Ga -0.93 -1.83 -1.91; In 1.46 0.89 2.23; O 2.24 -1.05 1.44; O -2.76 0.39 1.57; O -0.03 2.62 -2.15; O -1.91 2.81 -0.05; Ga -1.66 0.74 2.98", "imaginary_wavenumber_cm⁻¹": 256}, "end": {"hydrogen_is": "H on metal", "hydrogen": [{"nearest_O_Å": 2.47, "its_metals": "Ga at 1.67 Å (5 O), Zn at 1.72 Å (4 O)", "Bader_charge_e": -0.47}]}, "end_over_the_start_eV": {"r²SCAN": 0.96, "HSE06": 1.05, "DD-PBE0": 1.09, "HISS": 1.24, "HSE06, relaxed": 1.04}, "barrier_eV": {"r²SCAN": 1.52, "HSE06": 1.65, "DD-PBE0": 1.68, "HISS": 1.8, "HSE06, relaxed": 1.65}, "barrier's_range_across_methods": {"eV": 0.28, "percent_of_their_mean": 17}, "zero-point_change_eV": -0.03, "rates": {"100 °C": {"prefactor_THz": 42.0, "log10_of_the_rate_per_second": {"r²SCAN": -6.9, "HSE06": -8.6, "DD-PBE0": -9.1, "HISS": -10.7, "HSE06, relaxed": -8.6}, "range_in_decades": 3.8, "H's_rate_over_D's": 1.2}, "250 °C": {"prefactor_THz": 40.0, "log10_of_the_rate_per_second": {"r²SCAN": -1.1, "HSE06": -2.3, "DD-PBE0": -2.6, "HISS": -3.8, "HSE06, relaxed": -2.2}, "range_in_decades": 2.7, "H's_rate_over_D's": 1.2}, "400 °C": {"prefactor_THz": 40.0, "log10_of_the_rate_per_second": {"r²SCAN": 2.2, "HSE06": 1.3, "DD-PBE0": 1.0, "HISS": 0.1, "HSE06, relaxed": 1.3}, "range_in_decades": 2.1, "H's_rate_over_D's": 1.2}}}, {"hop": "from H on metal to a hydroxyl", "saddles_on_the_way": 1, "H_moves_Å": [2.2], "film's_change": {"furthest_move": "Ga by 0.54 Å", "move_over_0.5_Å": "1 Ga", "bonds_made": "1 Ga–O"}, "saddle": {"its_unstable_mode_moves_most": "H", "hydrogen": [{"nearest_O_Å": 1.323, "next_O_Å": 2.64, "between_those_O_Å": 3.04, "nearest_O's_metals": "Ga at 1.92 Å (4 O), Zn at 2.08 Å (4 O), Ga at 2.15 Å (5 O)", "its_metals": "Ga at 2.03 Å (3 O), Zn at 2.06 Å (4 O)", "Bader_charge_e": 0.1}], "atoms_within_3.5_Å_of_the_moving_H_xyz": "H 0.00 0.00 0.00; O 0.22 -0.69 1.11; Ga -1.14 1.13 -1.24; Zn -0.53 1.19 1.60; O -2.28 1.02 0.85; Ga 2.35 1.32 0.36; O 0.03 -1.17 -2.55; Ga 1.54 -0.21 -2.40; Ga -0.89 -2.11 1.77; O 2.74 -0.01 -1.02; O 1.26 2.03 1.73; O -2.62 -0.22 -1.35; In -1.58 -2.13 -1.54; Ga 2.04 -1.71 1.60; O -2.24 -2.10 0.51; O 3.01 -0.15 1.56; Ga -3.35 -0.47 0.56", "imaginary_wavenumber_cm⁻¹": 1485}, "end": {"hydrogen_is": "a hydroxyl", "hydrogen": [{"nearest_O_Å": 0.975, "next_O_Å": 2.76, "between_those_O_Å": 3.71, "nearest_O's_metals": "Ga at 2.12 Å (5 O), Ga at 2.16 Å (5 O), Zn at 2.18 Å (4 O)", "Bader_charge_e": 0.53}], "trapped_electrons": {"of_the_highest_filled_level": "Ga with 4 O has 22% (and gains 0.74 e), Zn with 4 O has 5% (and gains 0.11 e)", "closest_of_those_metals": "Ga–Zn at 2.89 Å, against 3.07 in the perfect film"}}, "end_over_the_start_eV": {"r²SCAN": 1.19, "HSE06": 1.3, "DD-PBE0": 1.42, "HISS": 1.74, "HSE06, relaxed": 1.13}, "barrier_eV": {"r²SCAN": 1.81, "HSE06": 1.85, "DD-PBE0": 1.91, "HISS": 2.13, "HSE06, relaxed": 1.85}, "barrier's_range_across_methods": {"eV": 0.32, "percent_of_their_mean": 17}, "zero-point_change_eV": -0.08, "rates": {"100 °C": {"prefactor_THz": 2500.0, "log10_of_the_rate_per_second": {"r²SCAN": -9.1, "HSE06": -9.6, "DD-PBE0": -10.5, "HISS": -13.4, "HSE06, relaxed": -9.5}, "range_in_decades": 4.3, "H's_rate_over_D's": 6.6}, "250 °C": {"prefactor_THz": 470.0, "log10_of_the_rate_per_second": {"r²SCAN": -2.8, "HSE06": -3.1, "DD-PBE0": -3.8, "HISS": -5.9, "HSE06, relaxed": -3.1}, "range_in_decades": 3.1, "H's_rate_over_D's": 2.6}, "400 °C": {"prefactor_THz": 270.0, "log10_of_the_rate_per_second": {"r²SCAN": 0.8, "HSE06": 0.6, "DD-PBE0": 0.1, "HISS": -1.5, "HSE06, relaxed": 0.6}, "range_in_decades": 2.4, "H's_rate_over_D's": 2.0}}, "notes": ["At the end, in r²SCAN, the highest filled level lies over the conduction edge or within 0.3 eV of it, so in a larger cell the band may take its electrons."]}, {"hop": "from H on metal to a hydroxyl", "saddles_on_the_way": 1, "H_moves_Å": [2.42], "film's_change": {"furthest_move": "Ga by 0.92 Å", "move_over_0.5_Å": "1 Ga", "bonds_broken": "2 Ga–O"}, "saddle": {"its_unstable_mode_moves_most": "H", "hydrogen": [{"nearest_O_Å": 1.339, "next_O_Å": 2.45, "between_those_O_Å": 2.61, "nearest_O's_metals": "Ga at 1.95 Å (6 O), Ga at 1.96 Å (5 O), Zn at 2.00 Å (4 O)", "its_metals": "Ga at 1.63 Å (3 O), Zn at 2.10 Å (4 O)", "Bader_charge_e": 0.07}], "atoms_within_3.5_Å_of_the_moving_H_xyz": "H 0.00 0.00 0.00; O -1.01 -0.06 0.88; Ga -0.08 0.07 -1.63; Zn 0.65 -0.19 1.99; O -1.53 -1.39 -1.32; O -1.21 1.82 -1.21; Ga -2.23 1.39 0.36; Ga -2.18 -1.60 0.59; O 1.39 -1.91 1.63; O 2.42 0.82 1.82; O -0.04 1.39 2.92; O 1.02 -2.08 -2.39; Zn -0.12 3.30 -0.58; O -0.05 0.23 -3.43; O -1.04 -3.23 0.59", "imaginary_wavenumber_cm⁻¹": 1258}, "end": {"hydrogen_is": "a hydroxyl", "hydrogen": [{"nearest_O_Å": 1.033, "next_O_Å": 1.46, "between_those_O_Å": 2.37, "nearest_O's_metals": "Zn at 1.98 Å (4 O), Ga at 1.99 Å (5 O), Ga at 2.01 Å (5 O)", "Bader_charge_e": 0.6}], "trapped_electrons": {"of_the_highest_filled_level": "Ga with 2 O has 35% (and gains 1.11 e), Zn with 4 O has 6% (and gains 0.08 e)", "closest_of_those_metals": "Ga–Zn at 2.89 Å, against 3.07 in the perfect film"}}, "end_over_the_start_eV": {"r²SCAN": 1.45, "HSE06": 1.39, "DD-PBE0": 1.42, "HISS": 1.54, "HSE06, relaxed": 1.38}, "barrier_eV": {"r²SCAN": 1.97, "HSE06": 2.18, "DD-PBE0": 2.26, "HISS": 2.5, "HSE06, relaxed": 2.17}, "barrier's_range_across_methods": {"eV": 0.52, "percent_of_their_mean": 24}, "zero-point_change_eV": -0.08, "rates": {"100 °C": {"prefactor_THz": 660.0, "log10_of_the_rate_per_second": {"r²SCAN": -11.8, "HSE06": -14.6, "DD-PBE0": -15.8, "HISS": -18.9, "HSE06, relaxed": -14.5}, "range_in_decades": 7.1, "H's_rate_over_D's": 3.1}, "250 °C": {"prefactor_THz": 240.0, "log10_of_the_rate_per_second": {"r²SCAN": -4.6, "HSE06": -6.6, "DD-PBE0": -7.4, "HISS": -9.7, "HSE06, relaxed": -6.6}, "range_in_decades": 5.1, "H's_rate_over_D's": 1.9}, "400 °C": {"prefactor_THz": 170.0, "log10_of_the_rate_per_second": {"r²SCAN": -0.5, "HSE06": -2.1, "DD-PBE0": -2.7, "HISS": -4.5, "HSE06, relaxed": -2.0}, "range_in_decades": 3.9, "H's_rate_over_D's": 1.7}}}]}], "note_on_the_runs": "A run of rough relaxations has up to four, with the time of all and the steps of the longest.", "run_times": ["rough r²SCAN relaxations of a search, in our DFT code, 9 runs (171 atoms): 363 to 719 s each on 8 vCPUs (AMD EPYC).", "rough r²SCAN bands, with their saddles and descents, in our DFT code, 19 runs (171 atoms): 189 to 2,327 s each on 8 vCPUs (AMD EPYC).", "r²SCAN saddle search and single point, in our DFT code, 4 runs (171 atoms): 233 to 425 s each on 8 vCPUs (AMD EPYC).", "single points in HSE06, DD-PBE0, HISS, with the search for lower states, in our DFT code, 6 runs (171 atoms): 36 to 115 s each on one H200.", "HSE06 saddle search and single point, in our DFT code, 3 runs (171 atoms): 30 to 41 s each on one H200.", "r²SCAN relaxation and single point, in our DFT code, 3 runs (171 atoms): 197 to 345 s each on 8 vCPUs (AMD EPYC).", "HSE06 relaxation and single point, in our DFT code, 3 runs (171 atoms): 27 to 29 s each on one H200.", "the whole cell's rough r²SCAN force constants, by finite differences, in our DFT code, 4 runs (171 atoms): 173 to 248 s each on one H200."]}